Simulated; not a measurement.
{"series": "Domain walls in LiI, on its own relaxed lattice", "what_changes": "the wall", "about": "These values are gathered from the members' own records, and the series may have further members that aren't given here. A pair of members is compared in the methods that have both. The methods disagree on it if two put it in opposite orders, each by more than any stated margin, and it's otherwise too close to tell if one is within that margin. Signs are counted likewise. A percentage is null where the mean size is within the margin. Agreement between methods doesn't show that they're right.", "quantities": [{"quantity": "the wall's energy, in mJ/m²", "methods_and_checks": ["Plane-wave PAW DFT at 0 K in the DFT code. r²SCAN+rVV10, r²SCAN and PBEsol each have their own structures, and the LDA and HSE06 are single points on the first's, scaled to their own lattices. No directly measured wall energy was found to check these against."], "members": [{"member": "180° wall on (10-10), the zigzag inversion boundary IDB*", "r²SCAN+rVV10": 27.8, "r²SCAN": 23.0, "PBEsol": 22.7, "LDA": 29.2, "HSE06": 21.1}, {"member": "180° wall on (11-20), the armchair inversion boundary", "r²SCAN+rVV10": 32.7, "r²SCAN": 27.1, "PBEsol": 26.8, "LDA": 34.4, "HSE06": 24.8}, {"member": "180° wall on (21-30), an IDB* with a kink every 2½ cells, whose step moves those kinks", "r²SCAN+rVV10": 32.0, "r²SCAN": 26.4, "PBEsol": 26.2, "LDA": 33.6, "HSE06": 24.2}, {"member": "180° wall on (31-40), an IDB* with a kink every 3½ cells, whose step moves those kinks", "r²SCAN+rVV10": 31.2, "r²SCAN": 25.8, "PBEsol": 25.6, "LDA": 32.8, "HSE06": 23.7}], "agreement": {"margin": 2.0, "all methods": {"on_each_member's_sign": {"agree": 4, "disagree": 0}, "on_each_pair's_order": {"agree": 3, "disagree": 0, "too_close_to_tell": 3}}, "r²SCAN against r²SCAN+rVV10": {"on_each_member's_sign": {"agree": 4, "disagree": 0}, "on_each_pair's_order": {"agree": 3, "disagree": 0, "too_close_to_tell": 3}, "mean_difference": -5.35, "mean_absolute_difference_as_percent_of_the_mean_size": 17.3, "mean_absolute_difference_in_changes_between_members_as_percent_of_their_mean_size": 16.8}, "PBEsol against r²SCAN+rVV10": {"on_each_member's_sign": {"agree": 4, "disagree": 0}, "on_each_pair's_order": {"agree": 3, "disagree": 0, "too_close_to_tell": 3}, "mean_difference": -5.6, "mean_absolute_difference_as_percent_of_the_mean_size": 18.1, "mean_absolute_difference_in_changes_between_members_as_percent_of_their_mean_size": 16.8}, "LDA against r²SCAN+rVV10": {"on_each_member's_sign": {"agree": 4, "disagree": 0}, "on_each_pair's_order": {"agree": 3, "disagree": 0, "too_close_to_tell": 3}, "mean_difference": 1.57, "mean_absolute_difference_as_percent_of_the_mean_size": 5.1, "mean_absolute_difference_in_changes_between_members_as_percent_of_their_mean_size": 5.8}, "HSE06 against r²SCAN+rVV10": {"on_each_member's_sign": {"agree": 4, "disagree": 0}, "on_each_pair's_order": {"agree": 3, "disagree": 0, "too_close_to_tell": 3}, "mean_difference": -7.48, "mean_absolute_difference_as_percent_of_the_mean_size": 24.2, "mean_absolute_difference_in_changes_between_members_as_percent_of_their_mean_size": 25.2}}}, {"quantity": "the barrier to one step of the whole wall, in mJ/m²", "methods_and_checks": ["Plane-wave PAW DFT at 0 K in the DFT code. r²SCAN+rVV10, r²SCAN and PBEsol each have their own structures, and the LDA and HSE06 are single points on the first's, scaled to their own lattices. These barriers are for a periodic cell, and none has been checked against a measurement. In AlN eight defects' effects on one changed by 100% of their mean size, on average, in a cell of twice the area."], "members": [{"member": "180° wall on (10-10), the zigzag inversion boundary IDB*", "r²SCAN+rVV10": 61.1, "r²SCAN": 55.5, "PBEsol": 56.7, "LDA": 67.0, "HSE06": 52.9}, {"member": "180° wall on (11-20), the armchair inversion boundary", "r²SCAN+rVV10": 31.9, "r²SCAN": 29.5, "PBEsol": 29.9, "LDA": 35.0, "HSE06": 27.8}, {"member": "180° wall on (21-30), an IDB* with a kink every 2½ cells, whose step moves those kinks", "r²SCAN+rVV10": 21.2, "r²SCAN": 19.3, "PBEsol": 19.8, "LDA": 23.3, "HSE06": 18.4}, {"member": "180° wall on (31-40), an IDB* with a kink every 3½ cells, whose step moves those kinks", "r²SCAN+rVV10": 15.6, "r²SCAN": 14.1, "PBEsol": 14.6, "LDA": 17.1, "HSE06": 13.4}], "agreement": {"margin": 2.0, "all methods": {"on_each_member's_sign": {"agree": 4, "disagree": 0}, "on_each_pair's_order": {"agree": 6, "disagree": 0}}, "r²SCAN against r²SCAN+rVV10": {"on_each_member's_sign": {"agree": 4, "disagree": 0}, "on_each_pair's_order": {"agree": 6, "disagree": 0}, "mean_difference": -2.85, "mean_absolute_difference_as_percent_of_the_mean_size": 8.8, "mean_absolute_difference_in_changes_between_members_as_percent_of_their_mean_size": 8.7}, "PBEsol against r²SCAN+rVV10": {"on_each_member's_sign": {"agree": 4, "disagree": 0}, "on_each_pair's_order": {"agree": 6, "disagree": 0}, "mean_difference": -2.2, "mean_absolute_difference_as_percent_of_the_mean_size": 6.8, "mean_absolute_difference_in_changes_between_members_as_percent_of_their_mean_size": 7.3}, "LDA against r²SCAN+rVV10": {"on_each_member's_sign": {"agree": 4, "disagree": 0}, "on_each_pair's_order": {"agree": 6, "disagree": 0}, "mean_difference": 3.15, "mean_absolute_difference_as_percent_of_the_mean_size": 9.7, "mean_absolute_difference_in_changes_between_members_as_percent_of_their_mean_size": 9.6}, "HSE06 against r²SCAN+rVV10": {"on_each_member's_sign": {"agree": 4, "disagree": 0}, "on_each_pair's_order": {"agree": 6, "disagree": 0}, "mean_difference": -4.33, "mean_absolute_difference_as_percent_of_the_mean_size": 13.3, "mean_absolute_difference_in_changes_between_members_as_percent_of_their_mean_size": 13.1}}}]}